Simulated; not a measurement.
{"material": "amorphous As₃₉Ge₇Si₆S₄₈", "family": "chalcogenide glasses", "design": {"Ge": 7, "As": 39, "Sb": 0, "Si": 6, "Ga": 0, "chalcogens": {"S": 100}}, "nominal_atomic_percent": {"As": 39, "Ge": 7, "Si": 6, "S": 48.0}, "method": "One small cell of this glass, which a learned potential quenched from the melt. r²SCAN-D3 in the DFT code relaxed the atoms without spin, in a cell whose volume the potential had set, and HSE06 was run on the result. A gap lies between a cell's highest filled and lowest empty levels at Γ. The gap without tail states leaves about four orbitals per hundred atoms out of each band. The formation energy is from the elements' crystals, with no correction. The quench is many orders of magnitude faster than any real melt's, and the glass has no hydrogen or pores, so a deposited film may be denser or lighter. This composition may crystallise or unmix when it is really melted. In tests r²SCAN-D3 lowered the potential's resting cells by 20 to 75 meV/atom, so the potential's structures are approximate.", "check_against_measurements": "None of these values has been checked against measurements.", "atoms_in_the_cell": {"As": 32, "Ge": 6, "S": 40, "Si": 5}, "shows_crystalline_order": false, "formation_energy_ev_per_atom": -0.179, "r2scan_gap_ev": 0.947, "r2scan_gap_without_tail_states_ev": 2.134, "hse06_gap_ev": 1.365, "hse06_gap_without_tail_states_ev": 2.649, "relaxation": {"converged": true, "steps": 20, "energy_change_ev": -1.553, "largest_force_left_ev_per_angstrom": 0.037}, "structure_from_the_learned_potential": {"cubic_cell_side_angstrom": 13.276, "positions_angstrom": {"As": [[8.649, 0.895, 9.976], [3.721, 1.014, 11.492], [3.079, 8.434, 9.821], [3.004, 1.638, 2.172], [10.498, 8.952, 5.261], [0.677, 9.174, 9.64], [4.636, 10.394, 4.43], [8.654, 7.586, 4.266], [1.76, 6.957, 2.306], [9.751, 10.863, 3.856], [4.701, 1.972, 0.363], [2.81, 12.081, 4.438], [1.867, 11.116, 12.966], [9.769, 6.297, 11.909], [1.249, 5.74, 9.048], [3.615, 8.221, 5.016], [0.526, 10.911, 4.309], [1.701, 4.768, 3.58], [4.165, 7.331, 2.767], [1.316, 9.514, 7.261], [8.817, 10.603, 10.988], [9.216, 0.671, 7.472], [8.246, 9.399, 2.596], [12.511, 0.095, 12.309], [1.293, 8.473, 4.238], [10.562, 9.688, 1.823], [4.122, 5.218, 12.309], [9.968, 11.396, 0.104], [4.587, 9.723, 2.021], [0.14, 7.561, 6.229], [3.072, 8.157, 12.327], [11.944, 10.928, 11.871]], "Ge": [[7.6, 9.351, 7.309], [5.925, 10.49, 9.508], [11.873, 1.968, 5.676], [1.428, 2.465, 9.3], [12.508, 4.631, 3.523], [8.906, 4.1, 11.094]], "S": [[4.52, 2.228, 3.775], [3.712, 10.616, 9.799], [6.877, 8.18, 5.543], [2.008, 3.629, 1.656], [7.867, 2.686, 2.893], [11.301, 1.416, 7.747], [6.769, 11.438, 11.376], [0.877, 0.34, 8.831], [12.831, 7.221, 9.405], [7.711, 4.148, 9.163], [2.786, 2.676, 7.519], [6.684, 11.389, 7.577], [8.408, 2.511, 6.371], [5.919, 0.242, 1.138], [10.233, 2.314, 10.826], [7.051, 3.612, 12.319], [1.621, 5.969, 6.776], [11.466, 3.506, 1.878], [11.686, 6.654, 2.871], [9.835, 9.509, 7.344], [2.239, 2.712, 11.383], [3.222, 12.572, 6.608], [11.895, 5.848, 12.59], [6.737, 8.421, 9.166], [4.548, 4.998, 10.084], [2.027, 6.139, 12.269], [5.128, 7.238, 12.549], [13.082, 3.986, 9.133], [1.03, 13.115, 0.361], [0.643, 1.13, 5.189], [2.534, 10.615, 1.811], [10.611, 0.885, 4.145], [9.002, 5.977, 0.771], [13.058, 10.966, 6.447], [9.951, 12.331, 10.008], [11.698, 4.203, 5.561], [7.132, 13.196, 4.407], [0.01, 9.845, 0.03], [10.955, 0.099, 0.685], [5.318, 1.633, 9.961]], "Si": [[11.014, 5.478, 1.211], [1.822, 0.857, 6.977], [6.092, 3.579, 10.411], [6.273, 1.259, 2.985], [8.603, 1.499, 4.516]]}}, "structure_relaxed_by_dft": {"cubic_cell_side_angstrom": 13.276, "positions_angstrom": {"As": [[8.647, 0.659, 9.711], [3.368, 0.98, 11.655], [3.189, 8.392, 9.911], [2.913, 1.855, 2.288], [10.391, 8.393, 4.842], [0.866, 9.321, 9.86], [4.684, 10.654, 4.49], [8.292, 7.46, 3.825], [1.819, 7.297, 2.502], [10.188, 10.312, 3.194], [4.471, 2.056, 0.346], [2.772, 12.221, 4.48], [1.6, 11.28, 0.029], [9.708, 5.968, 11.935], [1.186, 5.826, 9.249], [3.806, 8.481, 5.279], [0.573, 10.958, 4.484], [1.969, 5.057, 3.682], [4.262, 7.596, 2.958], [1.461, 9.765, 7.467], [9.001, 10.446, 10.998], [9.294, 0.544, 7.245], [7.947, 9.542, 2.495], [12.292, 0.296, 12.538], [1.445, 8.604, 4.628], [9.91, 9.01, 1.113], [4.683, 5.621, 12.824], [9.75, 11.251, 13.253], [4.5, 9.97, 2.09], [0.176, 7.831, 6.608], [3.377, 8.507, 12.391], [11.848, 10.972, 11.963]], "Ge": [[7.55, 9.192, 7.02], [6.052, 10.293, 9.382], [11.826, 2.071, 5.593], [1.243, 2.567, 9.437], [12.769, 4.737, 3.496], [8.776, 3.823, 10.925]], "S": [[4.677, 2.012, 3.749], [3.874, 10.546, 9.847], [6.832, 7.706, 5.503], [2.504, 4.041, 1.735], [7.916, 2.72, 2.768], [11.168, 1.71, 7.65], [6.894, 11.24, 11.195], [0.701, 0.496, 8.843], [12.914, 7.421, 9.671], [7.37, 3.861, 9.136], [2.692, 2.852, 7.745], [6.589, 11.202, 7.405], [8.152, 2.223, 6.174], [5.82, 0.325, 0.896], [10.154, 2.138, 10.564], [7.105, 3.344, 12.387], [1.665, 6.192, 7.025], [12.084, 3.347, 1.868], [11.807, 6.575, 2.565], [9.7, 9.575, 6.658], [1.889, 2.704, 11.548], [3.152, 12.777, 6.655], [11.881, 5.48, 12.368], [6.815, 8.247, 8.946], [4.456, 4.933, 10.671], [2.548, 6.458, 12.958], [5.511, 7.758, 12.54], [12.941, 4.139, 9.209], [0.654, 13.115, 0.874], [0.665, 1.346, 5.2], [2.301, 10.52, 2.059], [10.718, 0.844, 4.085], [9.134, 5.291, 0.744], [13.102, 11.095, 6.612], [10.043, 12.158, 9.814], [11.664, 4.291, 5.394], [7.458, 12.969, 3.823], [13.148, 9.809, 0.123], [10.622, 0.703, 0.485], [5.035, 1.481, 10.168]], "Si": [[11.239, 5.129, 1.086], [1.749, 1.048, 7.048], [5.919, 3.382, 10.622], [6.394, 1.203, 2.748], [8.664, 1.419, 4.286]]}}, "run_times": ["a learned potential's quench at 0.5 K/ps in LAMMPS, 4 melts to a run, 4 runs (400 atoms): 5,523 to 6,563 s each on 4 vCPUs (AMD EPYC).", "a learned potential's quench of 6 small cells in LAMMPS (82 atoms): 265 s on 4 vCPUs (AMD EPYC).", "r²SCAN-D3 relaxation, 6 runs (81 to 83 atoms): 211 to 377 s each on 16 vCPUs (Intel Xeon).", "r²SCAN-D3 single point, 6 runs (81 to 83 atoms): 10 to 21 s each on 16 vCPUs (Intel Xeon).", "HSE06 single point, 6 runs (81 to 83 atoms): 28 to 64 s each on 16 vCPUs (Intel Xeon)."]}